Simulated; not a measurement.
{"what": "One Ar atom of 35 eV hits a monolayer of MoS₂, along the normal, as an ion from a plasma would", "aimed_at": "point 1 of an evenly scattered sequence", "series": "Other records change one of the energy, the projectile, the angle, the aim and the surface.", "method": "Born–Oppenheimer dynamics on r²SCAN forces from plane-wave PAW DFT in VASP, at a cutoff of 400 eV, with the PAW files S_GW, Mo_sv_GW and Ar_GW, the Γ point, Gaussian smearing of 0.08 eV and no dipole correction. Our script moved the atoms by velocity Verlet, with a varying time step. The slab was relaxed in r²SCAN, to forces of 0.01 eV/Å, and starts at rest, with no thermal or zero-point motion. The Ar arrives as a neutral atom with 35 eV far from the surface, and stands for an ion that has been neutralised on its way in. Atoms over 7.1 Å to the side of the first contact have a weak friction, which takes up what would have spread sideways, unless the projectile has touched them or they're off their sites. Spin-polarised states are tried as atoms come loose. They're also tried every 70 steps while a bond is broken. From 529 fs on, up to 32 more trials come every four steps while a recoil of B, C, N, O, S, Se, Mo or W that has been torn from its bonds has no moment, or has come back with a high spin (when a lower one is tried), and up to 20 of them every ten steps while a bond is broken and there's no spin. A torn recoil counts as loose. If a trial's state is lower, and the atom or group that gains the moment is loose, that gets the difference back as motion, having been pulled back by too high a state. Otherwise the difference is lost. Whatever comes clear of the slab is taken out of the cell, and its energy is corrected for the rest of its way by calculating it and the slab apart. The run ends 60 fs after the last atom had 1 eV or was on its way out, or at a limit of time or steps. It goes on for up to 510 fs after the hardest collision while a halogen, or a projectile heavier than He, is driven in and most of the energy is potential, since it may then rebound. If a bond has changed, or the slab has gained or lost an atom, it's then relaxed with its back held, which is a sudden quench. Any fall to another spin state that VASP made by itself, between trials, counts in the total's error.", "surface": "The sheet has the bulk crystal's lattice, and hangs free. For this impact it was repeated sideways, to 2.25 times the area. The cell is Mo₃₆S₇₂, over 314 Å², and 3.1 Å thick.", "known_errors": "This is one trajectory, and no yield or mean. The first collision changes smoothly with the aim and the energy, but what leaves and what damage stays can change wholly with a shift of a few tenths of an Å, as a real surface's vibrations would bring. The surface is undamaged, where one under a plasma is soon disordered. The electrons stay in their ground state, so an ion's neutralisation energy and any heating of the electrons are left out. Along the part of its path that lies no more than 1 Å outside the slab, Lindhard and Scharff's formula puts the projectile's loss to them at 1.8 eV (5% of its energy), which is only a rough guide for so slow an atom. The usual cells' sizes and frictions were tested with the learned potential NEP89 and a ZBL repulsion, on 780 impacts of Ar at 25 to 75 eV on 13 surfaces, against cells of about 800 to 1,500 atoms, which for the amorphous ones were wider but no deeper. The projectile's fate was the same in 97%, and the energy that it kept differed by a mean 0.4% of the impact's. Where either cell lost an atom off its top, both lost as many in about 70%. The counts of broken bonds differed by 28% of their mean. The sheet has no substrate, which would stiffen it, and could catch or send back what passes through. This sort of impact hasn't been checked against measurements.", "doubts": ["Some of these results are doubtful; see the notes after them."], "depths": "Depths count down from the host's top, which is the highest atom of its own elements in the slab at rest, outside any loose molecule, and are negative above that. Bonds are judged by distance.", "first_atoms_near_the_line_of_flight_in_r²SCAN": [{"atom": "S", "depth_Å": 0.0, "off_the_line_by_Å": 1.44, "bonded_to": "3 Mo", "its_shortest_bond_Å": 2.4, "Bader_charge_e": -0.65}, {"atom": "S", "depth_Å": 0.0, "off_the_line_by_Å": 1.89, "bonded_to": "3 Mo", "its_shortest_bond_Å": 2.4, "Bader_charge_e": -0.65}, {"atom": "Mo", "depth_Å": 1.56, "off_the_line_by_Å": 1.42, "bonded_to": "6 S", "its_shortest_bond_Å": 2.4, "Bader_charge_e": 1.29}, {"atom": "Mo", "depth_Å": 1.56, "off_the_line_by_Å": 1.91, "bonded_to": "6 S", "its_shortest_bond_Å": 2.4, "Bader_charge_e": 1.29}], "the_hardest_collision": {"about": "The step with the greatest force on the projectile, before anything had left. Its potential energy counts from the slab at rest and the projectile far away, and is a single point in each method on r²SCAN's structures.", "fs": 23.1, "depth_Å": -0.71, "nearest_atom": "S", "distance_Å": 1.79, "r²SCAN_force_eV_per_Å": 16.8, "the_projectile's_kinetic_energy_eV": 20.66, "potential_energy_eV": {"r²SCAN": 12.49, "r²SCAN+rVV10": 12.3, "PBEsol": 11.42, "RPBE": 12.86}, "the_methods'_spread": "1.44 eV, which is 4% of the impact's energy"}, "starting_structure": {"about": "36 atoms at and beneath the first contact, relaxed in r²SCAN. All places are in Cartesian Å, with x and y from the aim, and z from the host's top. The line of flight crosses x = y = 0 at z = 2.00.", "cell": [[-19.039, 0.0, 0.0], [-9.52, -16.488, 0.0], [0.0, 0.0, 17.1]], "r²SCAN_gap_on_these_k-points_eV": 1.78, "atoms": ["S 0.26 -1.41 0.00", "S -1.33 1.34 0.00", "S 1.84 1.34 0.00", "S -2.92 -1.41 0.00", "S 3.43 -1.41 0.00", "S 0.26 4.08 0.00", "S -1.33 -4.16 0.00", "S 1.84 -4.16 0.00", "S -4.50 1.34 0.00", "S -2.92 4.08 0.00", "S 5.02 1.34 0.00", "S 3.43 4.08 0.00", "Mo -1.33 -0.50 -1.56", "Mo 1.84 -0.50 -1.56", "Mo 0.26 2.25 -1.56", "Mo 0.26 -3.25 -1.56", "Mo -2.92 2.25 -1.56", "Mo 3.43 2.25 -1.56", "Mo -2.92 -3.25 -1.56", "Mo -4.50 -0.50 -1.56", "Mo 3.43 -3.25 -1.56", "Mo 5.02 -0.50 -1.56", "Mo -1.33 5.00 -1.56", "Mo 1.84 5.00 -1.56", "S 0.26 -1.41 -3.11", "S -1.33 1.33 -3.11", "S 1.84 1.33 -3.11", "S -2.92 -1.41 -3.11", "S 3.43 -1.41 -3.11", "S 0.26 4.08 -3.11", "S -1.33 -4.16 -3.11", "S 1.84 -4.16 -3.11", "S -4.50 1.33 -3.11", "S -2.92 4.08 -3.11", "S 5.02 1.33 -3.11", "S 3.43 4.08 -3.11"]}, "notes_on_the_results": {"doubts": ["The run reached its limit of time at 701 fs, while an atom was still fast or loose or might rebound, so more might yet have happened."]}, "run_times": ["r²SCAN relaxation in VASP (108 atoms): 1,553 s on 32 vCPUs (AMD EPYC).", "single points of a free atom or molecule in VASP, in several spin states (r²SCAN) (1 atoms): 32 s on 16 vCPUs (AMD EPYC).", "a leg of a r²SCAN trajectory in VASP, 13 runs (109 atoms): 5,446 to 11,602 s each on 32 vCPUs (AMD EPYC, Intel Xeon).", "single points in VASP (r²SCAN, r²SCAN+rVV10, PBEsol, RPBE), 2 runs (108 to 109 atoms): 733 to 1,070 s each on 32 vCPUs (AMD EPYC, Intel Xeon).", "single points of a free atom or molecule in VASP, in several spin states (r²SCAN, r²SCAN+rVV10, PBEsol, RPBE) (1 atoms): 54 s on 16 vCPUs (AMD EPYC).", "r²SCAN single point in VASP, with Bader's charges by critic2 (108 atoms): 309 s on 32 vCPUs (AMD EPYC)."]}